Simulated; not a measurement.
{"property": "nucleation of a metal on a surface: a small cluster, flat against heaped", "metal": "Ag", "atoms": 6, "substrate": "Mo(110), with half a layer of O in threefold hollows (2×1)", "series": ["Ag clusters on Mo(110), with half a layer of O in threefold hollows (2×1), by the number of atoms", "Clusters of 6 atoms on Mo(110), with half a layer of O in threefold hollows (2×1), by the metal", "Clusters of 6 Ag atoms, by the substrate"], "slab": "The slab was cut from the bulk crystal, with 4 atomic layers. The lowest 2 are held at the bulk's places. Its cell has 72 atoms. The pattern of O is borrowed from W(110).", "method": "Plane-wave PAW DFT, with a dipole correction, a 3×3 k-mesh and 0.15 eV of Gaussian smearing, from which the energies are extrapolated to none. r²SCAN+rVV10 (cutoff 570 eV) chose the structures. RPBE (510 eV) and PBEsol (510 eV) relaxed those again wherever they give a value, with no wider search. All are on r²SCAN+rVV10's lattice. In the DFT code each final energy had a search for lower electronic states with collinear spins, which doesn't try every magnetic order. There is no spin–orbit, zero-point or thermal term, and no vibrations were calculated. The free atom is in each method's lowest state, which needn't be the real atom's.", "search": "The learned potentials PET-MAD-S v1.6.0 and PET-OMat-S v1.0.0 (with D3) and a third one relaxed 510 random, grown and altered starts, and any that split or came within 4.3 Å of its periodic image was dropped. r²SCAN+rVV10 at 450 eV on a 2×2 k-mesh shifted off Γ began to relax 24 of their low structures, and went on with 8, of which 4 had the full settings. A potential also chose some of the relaxations' steps, but every structure here ends on DFT's own forces (at most 0.06 eV/Å, or 0.08 in the other relaxed methods).", "definitions": "A cluster is heaped if an atom sits on top of others, or stands over 1.2 Å above one and clearly further from the slab, so an upright one counts. Any other is called flat, and can be tilted, puckered or even three-dimensional. Either may be a saddle. One under which a bond of the slab has parted counts apart, as reacted. Reactions, alloying and defects weren't searched for. But for their difference, the energies are of the lower of flat and heaped, and a positive binding is a gain.", "known_errors": "This method missed our own marks against measurements. In r²SCAN+rVV10, dimers' binding on metals had a median error of 47% (0.09 eV; always guessing the measured median gives 34%), too strong in 6 of 14, with the right sign in 10 of 11 changes over 0.1 eV. Lone atoms' binding, nearly all on metals, had a median error of 26% (0.53 eV; always guessing the measured median gives 15%), too strong in 21 of 26, with the right sign in 48 of 62 changes over 0.1 eV. Whether the flat cluster of six is the lower gave the observed wetting in 50 of 59 pairs, and wrongly said 'wets' in 9 and 'does not wet' in 0, while guessing that metals alone are wetted gets 50. No nitride, silica or passivated face was among these. A search of twice the effort from another seed, on 25 random pairs of this sort, ended over 0.1 eV lower for 8 of 129 structures and as much higher for 1 (by at most 1.2 eV, or 11% of that one's binding against free atoms). It found 6 forms that the first hadn't, and missed 3. With a denser mesh (and a metal one layer thicker) or a wider sheet, the binding per atom of 12 clusters of four against free atoms moved by at most 0.09 eV (2%). Heaped less flat moved by at most 0.11 eV (10% of its mean size), but for one case whose new search missed the lowest heap, by 2.0 eV.", "doubts": ["Some of these results are doubtful; see the notes after them."], "note": "Its flat form's atoms differ in height by 1.1 Å, so that form isn't a level layer.", "energies_eV": {"heaped less flat, for the whole cluster (positive if flat is lower)": {"r²SCAN+rVV10": 0.01, "RPBE": -0.25, "PBEsol": -0.04}, "binding per atom, against lone adatoms": {"r²SCAN+rVV10": 0.09, "RPBE": 0.06, "PBEsol": 0.08}, "binding of the last atom, against a lone adatom": {"r²SCAN+rVV10": 0.28, "RPBE": -0.12, "PBEsol": 0.23}, "energy per atom over the bulk metal": {"r²SCAN+rVV10": 0.69, "RPBE": 0.46, "PBEsol": 0.68}, "binding per atom, against free atoms": {"r²SCAN+rVV10": 2.48, "RPBE": 1.56, "PBEsol": 2.41}, "binding against two clusters, of 4 and 2 atoms": {"r²SCAN+rVV10": -0.01, "RPBE": -0.13, "PBEsol": -0.1}, "binding against two clusters, of 3 and 3 atoms": {"r²SCAN+rVV10": -0.6, "RPBE": -0.38, "PBEsol": -0.75}}, "agreement_on_the_sign": {"heaped less flat, for the whole cluster (positive if flat is lower)": "too close to tell, as a value is within 0.05 eV of zero", "binding per atom, against lone adatoms": "all 3 methods agree"}, "structures_in_r²SCAN+rVV10": {"surface_cell_ang": [[10.89, 0.0], [-3.63, 10.27]], "flat": {"shape": "three-dimensional", "raised_atoms": 0, "distances_between_neighbours_ang": [2.73, 2.74, 2.78, 2.86, 2.87, 2.87, 3.4], "each_atom's_nearest_in_the_slab_ang": ["O 2.41", "Mo 2.79, Mo 2.89, O 2.90, Mo 3.00, O 3.09, O 3.10", "O 2.88, Mo 2.88, Mo 2.89, Mo 2.93", "O 2.83, Mo 2.90, Mo 2.96, Mo 2.98", "Mo 2.84, Mo 2.92, Mo 2.97, O 3.02, O 3.03, O 3.05", "Mo 2.82, Mo 2.83, Mo 2.84, O 2.94, O 3.06"], "heights_over_the_clean_slab's_highest_atom_but_H_ang": [2.28, 1.2, 1.23, 1.29, 1.2, 1.13], "largest_move_of_a_slab_atom_but_H_ang": 0.1, "bader_charge_e": -0.07, "atoms'_Hirshfeld_moments_muB": [0.0, 0.0, 0.0, 0.0, 0.0, 0.0], "moment_of_the_cell_muB": 0.0, "work_function_eV": 4.31, "binding_within_the_cluster_lifted_off_and_frozen_eV": 7.11, "binding_of_that_frozen_cluster_to_the_slab_eV": 7.79, "distance_to_its_periodic_image_ang": 5.4, "atoms_from_its_middle_ang": ["Ag -0.13 -0.61 0.89", "Ag -1.81 -3.37 -0.19", "Ag 2.51 -0.98 -0.15", "Ag 1.47 1.55 -0.10", "Ag -2.78 -0.82 -0.18", "Ag 0.73 4.23 -0.26"], "nearest_slab_atoms_ang": ["O -0.06 -1.15 -1.46", "Mo -1.56 -1.96 -2.58", "Mo -0.52 3.05 -2.49", "O -1.05 1.39 -1.38", "Mo 1.19 5.78 -2.59", "Mo -2.45 0.62 -2.61", "Mo 2.11 3.16 -2.50", "Mo 1.33 -2.09 -2.54", "Mo 3.00 0.63 -2.49", "Mo -0.60 -4.53 -2.55", "Mo 0.37 0.51 -2.57", "O 0.83 -3.72 -1.36", "Mo 3.92 -1.97 -2.52", "O -1.98 3.98 -1.37", "Mo -4.16 -2.08 -2.49", "Mo -3.23 -4.65 -2.50", "O -5.56 -1.14 -1.33", "O 3.59 3.99 -1.34", "O -4.65 -3.72 -1.35", "O 4.51 1.45 -1.34", "Mo -1.39 5.62 -2.49"]}, "heaped": {"shape": "three-dimensional", "raised_atoms": 1, "distances_between_neighbours_ang": [2.67, 2.71, 2.73, 2.75, 2.77, 2.77, 2.79, 3.2], "each_atom's_nearest_in_the_slab_ang": ["Mo 2.84, O 2.84, Mo 2.88, Mo 2.94, O 3.17, O 3.21", "O 2.81, Mo 2.84, Mo 2.90, Mo 2.90", "Mo 2.82, Mo 2.91, Mo 2.93, O 2.97, O 3.03", "O 2.38", "O 2.82, Mo 2.84, Mo 2.85, Mo 2.91, O 3.17", "O 3.94"], "heights_over_the_clean_slab's_highest_atom_but_H_ang": [1.18, 1.21, 1.2, 2.3, 1.16, 3.43], "largest_move_of_a_slab_atom_but_H_ang": 0.09, "bader_charge_e": 0.03, "atoms'_Hirshfeld_moments_muB": [0.0, 0.0, 0.0, 0.0, 0.0, 0.0], "moment_of_the_cell_muB": 0.0, "work_function_eV": 4.19, "binding_within_the_cluster_lifted_off_and_frozen_eV": 7.17, "binding_of_that_frozen_cluster_to_the_slab_eV": 7.73, "distance_to_its_periodic_image_ang": 5.4, "atoms_from_its_middle_ang": ["Ag -2.96 -0.04 -0.56", "Ag 2.48 -0.18 -0.54", "Ag -1.97 -2.62 -0.55", "Ag -0.50 -0.55 0.56", "Ag 1.54 2.45 -0.59", "Ag 1.41 0.94 1.68"], "nearest_slab_atoms_ang": ["O -0.04 -0.31 -1.76", "Mo -1.56 -1.14 -2.90", "O -1.03 2.24 -1.73", "Mo 0.38 1.32 -2.92", "Mo 1.32 -1.28 -2.88", "Mo -2.44 1.43 -2.94", "O -5.56 -0.34 -1.69", "Mo 2.11 4.00 -2.92", "Mo -4.17 -1.28 -2.86", "Mo 3.02 1.44 -2.88", "Mo 3.91 -1.15 -2.87", "Mo -3.24 -3.85 -2.86", "Mo -0.62 -3.72 -2.89", "O -4.68 -2.93 -1.73", "O 0.81 -2.91 -1.71", "O 4.50 2.26 -1.70", "O 3.53 4.79 -1.70", "Mo -5.02 1.30 -2.84", "Mo -0.49 3.88 -2.84"]}}, "lone_adatom": {"binding_against_the_free_atom_eV": {"r²SCAN+rVV10": 2.39, "RPBE": 1.5, "PBEsol": 2.33}, "in_r²SCAN+rVV10": {"each_atom's_nearest_in_the_slab_ang": ["Mo 2.78, Mo 2.81, Mo 2.83, O 2.96, O 3.02"], "heights_over_the_clean_slab's_highest_atom_but_H_ang": [1.1], "largest_move_of_a_slab_atom_but_H_ang": 0.06, "bader_charge_e": 0.02, "atoms'_Hirshfeld_moments_muB": [0.0], "moment_of_the_cell_muB": 0.0, "work_function_eV": 4.63}}, "free_atom's_unpaired_electrons": {"r²SCAN+rVV10": 1.0, "RPBE": 1.0, "PBEsol": 1.0}, "bulk_metal_cohesive_energy_eV": {"r²SCAN+rVV10": 3.17, "RPBE": 2.02, "PBEsol": 3.09}, "clean_slab_in_r²SCAN+rVV10": {"work_function_eV": 5.16}, "other_runs": "Those of the lone adatom, the clean slab and the other references are in this pair's record of two atoms, and each smaller cluster's in its own.", "notes_on_the_results": {"doubts": ["With 4, 5 and 6 Ag a learned potential gave a lower structure that came too near its periodic image, such as an endless chain, so a larger cell may hold a lower and longer shape.", "With 2 Ag a reacted structure lies lower in r²SCAN+rVV10, so the intact ones that the energies use are only metastable."]}, "run_times": ["relaxations with a learned potential, and not DFT, 5 runs (78 atoms): 1 to 23 s each on one shared H100.", "search for a cluster's structures on the learned potential PET-MAD-S v1.6.0 (78 atoms): 629 s on 8 vCPUs (AMD EPYC).", "search for a cluster's structures on the learned potential PET-OMat-S v1.0.0 (78 atoms): 528 s on 8 vCPUs (AMD EPYC).", "r²SCAN+rVV10 points of a first look at a cluster, in the DFT code, 10 runs (78 atoms): 10 to 15 s each on one H100.", "r²SCAN+rVV10 points of a first look at a cluster (first steps chosen on PET-OMat-S v1.0.0, corrected to them), in the DFT code, 6 runs (78 atoms): 16 to 25 s each on one H100.", "r²SCAN+rVV10 points of a first look at a cluster (first steps chosen on PET-MAD-S v1.6.0, corrected to them), in the DFT code, 8 runs (78 atoms): 19 to 26 s each on one H100.", "r²SCAN+rVV10 points that relax a cluster (first steps chosen on PET-OMat-S v1.0.0, corrected to them), in the DFT code, 4 runs (78 atoms): 35 to 51 s each on one H100.", "r²SCAN+rVV10 points that relax a cluster, with the search for lower states (first steps chosen on PET-MAD-S v1.6.0, corrected to them), in the DFT code, 2 runs (78 atoms): 58 to 65 s each on one H100.", "r²SCAN+rVV10 points that relax a cluster, with the search for lower states (first steps chosen on PET-OMat-S v1.0.0, corrected to them), in the DFT code, 2 runs (78 atoms): 58 to 67 s each on one H100.", "RPBE points that relax a cluster, with the search for lower states (first steps chosen on PET-MAD-S v1.6.0, corrected to them), in the DFT code (78 atoms): 37 s on one H100.", "PBEsol points that relax a cluster, with the search for lower states (first steps chosen on PET-MAD-S v1.6.0, corrected to them), in the DFT code (78 atoms): 37 s on one H100.", "r²SCAN+rVV10 single points of a cluster lifted off its slab, with the search for lower states, in the DFT code, 2 runs (6 atoms): 12 to 18 s each on one H100.", "RPBE points that relax a cluster, with the search for lower states (first steps chosen on PET-OMat-S v1.0.0, corrected to them), in the DFT code (78 atoms): 54 s on one H100.", "PBEsol points that relax a cluster, with the search for lower states (first steps chosen on PET-OMat-S v1.0.0, corrected to them), in the DFT code (78 atoms): 40 s on one H100."]}